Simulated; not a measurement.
{"formula": "Y2Ru3Sn5", "space_group": "Ibam", "property": "orbital make-up of the electronic states", "method": {"name": "r²SCAN, with Löwdin's projections of the states", "program": "our DFT code", "known_error": "In our tests on 61 crystals, our DFT code and VASP agreed within 0.05 eV on a centre and 1 point on a share nine times in ten, but another choice of orbitals often changes a share by 10 to 60% of itself, and typically moves a centre by 0.1 eV, or by 0.3 for an early metal's d and 0.7 for a metal's p."}, "notes": ["Our DFT code projects the states on free atoms' orbitals, made orthogonal by Löwdin's method, and our own script averages over energy, so counts and shares are approximate.", "A shell's centre is the mean energy of the middle 80% of its filled states, over all its element's atoms, and its marks are the means around their 10% and 90% points. Its count includes its share of the bonds, so a formally empty shell has one too.", "Energies are from the Fermi level, and states are counted down to −12 eV, or −17 for Y 4d, Sn 5s and Sn 5p. A shell may have gaps between its marks, so its centre is a mean and needn't be a level. Weight in a distant band can pull a mark far out, and the centre too.", "Densities of states are of both spins, and are converged to about 5%, except beside narrow peaks and in dips. Those at the Fermi level are averaged over about 0.1 eV, so beside a steep edge they take in its tail.", "The rest of the states lies in shells that aren't named, such as most elements' outer s, or in no orbital, as between the atoms. Most metals' empty p shells aren't projected on, so their neighbours' counts and shares take in part of that weight.", "The d shell of Y is wide enough to take in part of the neighbours' states, so its weight in the filled states and at the Fermi level can be too high.", "These states are calculated without spin–orbit coupling, which would split Sn 5p."], "values": {"filled_shells": {"Y 4d": {"electrons_per_atom": 2.0, "centre_eV": -2.48, "lower_mark_eV": -7.1, "upper_mark_eV": -0.5}, "Ru 4d": {"electrons_per_atom": 7.6, "centre_eV": -2.17, "lower_mark_eV": -4.2, "upper_mark_eV": -0.8}, "Sn 5s": {"electrons_per_atom": 1.3, "centre_eV": -7.96, "lower_mark_eV": -10.2, "upper_mark_eV": -3.9}, "Sn 5p": {"electrons_per_atom": 2.6, "centre_eV": -3.43, "lower_mark_eV": -7.1, "upper_mark_eV": -1.1}}, "states_at_the_fermi_level_per_eV_per_atom": 0.22, "mean_states_per_eV_per_atom_in_ranges_from_the_fermi_level": {"−1.5 to 0 eV": 0.7, "−0.3 to 0 eV": 0.26, "0 to 0.3 eV": 0.42, "0 to 1.5 eV": 0.48}, "shares_at_the_fermi_level_percent": {"Ru 4d": 44, "Sn 5p": 28, "Y 4d": 21, "Sn 5s": 3, "the rest": 4}, "states_at_the_fermi_level_per_eV_per_atom_of_its_element": {"Y 4d": 0.23, "Ru 4d": 0.33, "Sn 5s": 0.013, "Sn 5p": 0.12}}, "structure": {"cell": {"a": 10.45, "b": 13.424, "c": 6.088}, "sites": [["Y", "8j", 0.2234, 0.3444, 0], ["Ru", "4a", 0, 0, 0.25], ["Ru", "8j", 0.0883, 0.6502, 0], ["Sn", "4b", 0.5, 0, 0.25], ["Sn", "8g", 0, 0.2042, 0.25], ["Sn", "8j", 0.1856, 0.0748, 0]], "relaxed_in": "r²SCAN", "starting_structure": "a guess, made by putting other elements into another crystal's structure, and relaxing or resizing it with learned potentials"}, "ground_state": {"method": "r²SCAN", "program": "our DFT code", "energy_above_hull_meV_per_atom": 39, "magnetic_order": "none"}, "notes_on_the_results": {"notes": ["Within 1.5 eV of the Fermi level the density of states, per eV and atom and averaged over about 0.1 eV, is highest (1.02) at −1.20 eV. Within 1.5 eV of the Fermi level it is lowest (0.21) at −0.05 eV."]}, "run_times": {"this_property": ["Our DFT code, r²SCAN single point with density of states (20 atoms, 7×7×7 k-mesh, 13×13×13 k-mesh for the density of states): 4.2 min on 16 vCPUs (Intel Xeon)."]}}